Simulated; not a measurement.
{"series": "Core-level shifts of Li in crystalline InGaZnO₄, with Ga and Zn ordered in rows", "what_changes": "its site, its partner and the charge", "about": "These values are gathered from the members' own records, and the series may have further members that aren't given here. A pair of members is compared in the methods that have both. The methods disagree on it if two put it in opposite orders, each by more than any stated margin, and it's otherwise too close to tell if one is within that margin. Signs are counted likewise. A percentage is null where the mean size is within the margin. Agreement between methods doesn't show that they're right.", "quantities": [{"quantity": "its Li 1s shift, against the line of Li_Zn(-1) in the same crystal, in eV", "methods_and_checks": ["Each is a ΔSCF shift in VASP, with a whole core hole, on r²SCAN's structure in a cell of 168 sites, and is positive for a higher binding energy. A small v is a vacancy. This method missed its lab check: r²SCAN's shifts of hosts' atoms were a mean 56% off those measured for the same bonds at surfaces, at interfaces and in films, mostly too large at charged defects and too small at neutral ones, and its shifts of guests were 89% off. That of Si–H in silicon had the wrong sign, and no metal's line was checked."], "members": [{"member": "Al_Ga–Li_Zn(-1)", "note": "The Li has 5 O at 1.95 to 2.47 Å.", "r²SCAN": 0.02, "HSE06": 0.02, "PBEsol": 0.02}, {"member": "Al_Zn–Li_Zn(0)", "note": "The Li has 5 O at 1.94 to 2.47 Å.", "r²SCAN": 0.4, "HSE06": 0.42, "PBEsol": 0.38}, {"member": "F_O–Li_Zn(0)", "note": "The Li has 4 O at 1.94 to 2.18 Å and 1 F at 2.10 Å. The site of O that holds F is of kind 3 of 4, which has 1 Zn at 1.98 Å and 3 In at 2.15 to 2.17 Å in the perfect crystal.", "r²SCAN": 0.59, "HSE06": 0.6, "PBEsol": 0.56}, {"member": "Ga_Zn–Li_Zn(0)", "note": "The Li has 5 O at 1.93 to 2.46 Å.", "r²SCAN": 0.41, "HSE06": 0.42, "PBEsol": 0.39}, {"member": "Hf_In–Li_Zn(0)", "note": "The Li has 5 O at 1.97 to 2.28 Å. The site of In that holds Hf is of kind 1 of 2, which has 6 O at 2.17 to 2.23 Å in the perfect crystal.", "r²SCAN": 0.42, "HSE06": 0.42, "PBEsol": 0.4}, {"member": "Li_Zn–H_i(0)", "note": "The Li has 1 H at 1.82 Å and 5 O at 1.89 to 2.19 Å.", "r²SCAN": 0.77, "HSE06": 0.78, "PBEsol": 0.72}, {"member": "Li_Zn–Mg_Zn(-1)", "note": "The Li has 5 O at 1.95 to 2.45 Å.", "r²SCAN": 0.03, "HSE06": 0.03, "PBEsol": 0.02}, {"member": "Li_Zn–Si_Ga(0)", "note": "The Li has 5 O at 1.95 to 2.41 Å.", "r²SCAN": 0.6, "HSE06": 0.62, "PBEsol": 0.58}, {"member": "Li_Zn–Sn_Ga(0)", "note": "The Li has 5 O at 1.92 to 2.47 Å.", "r²SCAN": 0.52, "HSE06": 0.53, "PBEsol": 0.49}, {"member": "Li_Zn–Sn_In(0)", "note": "The Li has 5 O at 1.96 to 2.42 Å. The site of In that holds Sn is of kind 1 of 2, which has 6 O at 2.17 to 2.23 Å in the perfect crystal.", "r²SCAN": 0.34, "HSE06": 0.35, "PBEsol": 0.33}, {"member": "Li_Zn–W_In(+2)", "note": "The Li has 5 O at 1.95 to 2.22 Å. The site of In that holds W is of kind 2 of 2, which has 6 O at 2.15 to 2.21 Å in the perfect crystal.", "r²SCAN": 0.94, "HSE06": 0.96, "PBEsol": 0.91}, {"member": "Li_Zn–v_O(+1)", "note": "The Li has 4 O at 1.91 to 1.97 Å. The empty site of O is of kind 3 of 4, which has 1 Zn at 1.98 Å and 3 In at 2.15 to 2.17 Å in the perfect crystal.", "r²SCAN": 0.6, "HSE06": 0.6, "PBEsol": 0.58}, {"member": "Li_Zn–v_O(-1)", "note": "The Li has 4 O at 1.92 to 2.05 Å. The empty site of O is of kind 3 of 4, which has 1 Zn at 1.98 Å and 3 In at 2.15 to 2.17 Å in the perfect crystal.", "r²SCAN": 0.27, "HSE06": 0.24, "PBEsol": 0.27}], "agreement": {"margin": 0.1, "all methods": {"on_each_member's_sign": {"agree": 11, "disagree": 0, "too_close_to_tell": 2}, "on_each_pair's_order": {"agree": 62, "disagree": 0, "too_close_to_tell": 16}}, "HSE06 against r²SCAN": {"on_each_member's_sign": {"agree": 11, "disagree": 0, "too_close_to_tell": 2}, "on_each_pair's_order": {"agree": 63, "disagree": 0, "too_close_to_tell": 15}, "mean_difference": 0.00615, "mean_absolute_difference_as_percent_of_the_mean_size": 2.4, "mean_absolute_difference_in_changes_between_members_as_percent_of_their_mean_size": 4.5}, "PBEsol against r²SCAN": {"on_each_member's_sign": {"agree": 11, "disagree": 0, "too_close_to_tell": 2}, "on_each_pair's_order": {"agree": 62, "disagree": 0, "too_close_to_tell": 16}, "mean_difference": -0.02, "mean_absolute_difference_as_percent_of_the_mean_size": 4.4, "mean_absolute_difference_in_changes_between_members_as_percent_of_their_mean_size": 5.0}}}]}